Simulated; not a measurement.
{"reaction": "TiI4 + SiH(CH3)3 → TiHI3 + SiI(CH3)3", "what": "Exchange of ligands in the gas: I on Ti changes places with H on the Si of SiH(CH3)3.", "about": "One reaction of two uncharged molecules in the gas. The first is a precursor for atomic layer or chemical vapour deposition, a fragment of one or the product of its earlier exchanges, and the other a co-reactant, etchant, by-product or radical that it may meet. Such reactions run where doses overlap, and are only analogues of those on a surface. The reaction was listed by rule, so the same pair may react faster in another way, and its molecules may never have been made. Each is taken as a monomer, though some, such as BH3 and many of Al's, dimerise. Formulas show which atoms are joined, and no multiple bonds.", "method": {"program": "PySCF 2.15.1, in Gaussian basis sets with density fitting. Elements beyond Kr have scalar-relativistic core potentials, and lighter ones no relativity.", "search": "The learned potential OrbMol-v2 searched each molecule's shapes, conformers and spins. It sought the path from random guesses with the bonds half made, and by drawing the free molecules together, and followed each saddle down on both sides. Isomers of one complex are taken to interconvert freely.", "structures": "The lowest few forms of each molecule and the lowest path's saddles were relaxed in ωB97X-D3(BJ), in def2-TZVP with def2-SVP on C and H. So were that path's intermediates, and the reactants' complex and the deepest one where the potential binds them by over 34 kJ/mol, in one whole spin. That functional also gave the harmonic vibrations (by finite differences), the dipoles, the Mayer bond orders and the Hirshfeld charges, whose free atoms are spherical, spin-restricted Hartree–Fock ones.", "energies": "Single points on those structures in def2-TZVPD, with no counterpoise correction. ωB97M-V is the main method, and each molecule has the spin that is lowest in it. Open shells are unrestricted, and so is a singlet saddle, pair's complex or molecule with a partly filled d shell, where ωB97X-D3(BJ) finds that lower. Those states were tested for stability only in that functional, from which the others start. The d⁰ molecules of Cr, Ru and Os were tested too, unless a doubt says otherwise, but are taken as open shells only where all four functionals prefer that by 8 kJ/mol or more, since exact exchange favours it. Other singlet molecules are restricted and untested. r²SCAN has no exact exchange, and usually puts barriers too low. Spin–orbit coupling is left out, but for the levels of free O, OH and halogen atoms, which are from separate first-order PBE0 runs in our DFT code.", "CCSD(T)": "On restricted Hartree–Fock orbitals with a frozen core, in def2-TZVPP, plus MP2's change on going to def2-QZVPP. It isn't extrapolated to a complete basis. Transition metals' outer s and p shells, and the d shells of Ga to Br and In to I, are correlated in these valence bases with no counterpoise correction, which overbinds their saddles and complexes (by up to 26 kJ/mol, or 39%, in a few tests in MP2).", "thermal_terms": "Ideal gases at 1 bar, of rigid rotors with unscaled harmonic vibrations, each in one conformer. The entropy of modes under about 100 cm⁻¹ is damped by Grimme's formula. All the methods share these terms.", "rates": "Transition-state theory from the free reactants over each saddle, with Eckart's tunnelling. That is in series with their meeting, as hard spheres 5 Å across, and with the products' parting, by detailed balance with such a meeting (or for a single product, with its falling apart at kT/h). They're forward rates, in the limit of high pressure, with any complex in a steady state. An error of 10 kJ/mol changes one eightfold at 300 °C. The shared entropies' error can be tenfold too, and isn't in the spread."}, "known_errors": ["Against measurements on small molecules, ωB97M-V missed three of our five marks. Its reaction enthalpies are off by 7 kJ/mol on average (8%) in 27 cases with no transition metal, which passed, and by 20 (24%) in 14 with one, which missed. Its 16 rates of abstraction are off threefold on average, which passed. Its 12 other rates are off twentyfold, and their changes between like cases by 106%, which missed. The worst are its only two of transition metals: Ti(NMe2)4 with NH3 is ten million times too slow, for no known reason, and Fe(CO)4 with H2, which changes spin, 20,000 times too fast. Its 20 activation energies are off by 7 kJ/mol (42%), which missed. In that order CCSD(T), which lacks that Ti case, is off by 6%, 16%, elevenfold, eightfold and 21%. Four more cases have no calculated rate. Nearly all the rates are of silanes and germanes, and none is of Mo, W, Ru, Rh or Ir, nor of an exchange between centres, a silylation, an addition to an oxo or a transfer of O.", "In 47 random cases with a rate, most of them small, a separate search from other random starts gave one over ten times higher in 1 (2%), by 300,000 times, and over ten times lower in 2.", "DFT refines only the potential's lowest saddle for a stage, unless that fails. "], "molecules": {"TiI4": {"spin": "singlet", "reacting_bonds": ["Ti–I 2.49 Å, order 1.33"], "dipole_D": 0.0, "symmetry_number": 12}, "SiH(CH3)3": {"spin": "singlet", "reacting_bonds": ["Si–H 1.49 Å, order 0.94"], "charges_e": ["Si +0.36"], "dipole_D": 0.64, "symmetry_number": 3}, "TiHI3": {"spin": "singlet", "reacting_bonds": ["Ti–H 1.65 Å, order 0.97"], "dipole_D": 0.35, "symmetry_number": 3}, "SiI(CH3)3": {"spin": "singlet", "reacting_bonds": ["Si–I 2.45 Å, order 1.06"], "charges_e": ["Si +0.35"], "dipole_D": 2.63, "symmetry_number": 3}}, "reaction_enthalpy_at_298_K_kJ_mol": {"ωB97M-V": 55.2, "PBE0-D3(BJ)": 73.1, "r²SCAN-D4": 81.9, "CCSD(T)": 80.2, "range": "26.7 kJ/mol, 37% of their mean size", "signs": "agree"}, "of_which_zero_point_kJ_mol": -3.9, "reaction_entropy_at_298_K_J_mol_K": 24.5, "ωB97M-V_reaction_free_energy_at_1_bar_kJ_mol": {"100 °C": 45.5, "200 °C": 42.1, "300 °C": 38.5, "400 °C": 34.7}, "paths": [{"whole_spin": "singlet", "tries": 128, "path": "The lowest found. A lower one may exist.", "stages": [{"saddle_between": "the reactants' complex and the products' complex, by descents on the potential, whose saddle is like this one", "imaginary_mode_cm-1": "138i", "enthalpy_over_the_free_reactants_at_298_K_kJ_mol": {"ωB97M-V": 85.5, "PBE0-D3(BJ)": 73.6, "r²SCAN-D4": 93.4, "range": "19.8 kJ/mol, 24% of their mean size", "signs": "agree"}, "of_which_zero_point_kJ_mol": 2.9, "entropy_at_298_K_J_mol_K": -166.6, "parting": ["Ti–I 2.67 Å, order 0.85", "Si–H 1.73 Å, order 0.31"], "forming": ["Ti–H 1.69 Å, order 0.58", "Si–I 2.79 Å, order 0.52"], "other_bonds_between_the_two": ["Ti–Si 3.14 Å, order 0.23"], "charge_on_the_first_reactants_atoms_e": -0.11, "structure_Å": "Ti 0.00 0.00 0.00; I 1.10 -1.34 -1.82; I -1.88 -1.56 0.75; I 1.42 0.02 2.07; I 0.71 2.43 -0.85; C -2.21 0.63 -2.61; H -1.33 0.57 -3.27; H -2.38 -0.36 -2.16; H -3.08 0.89 -3.23; Si -2.00 2.00 -1.36; H -1.42 0.91 -0.15; C -1.96 3.61 -2.32; H -1.21 3.59 -3.13; H -2.96 3.75 -2.77; H -1.74 4.47 -1.67; C -3.34 2.22 -0.08; H -4.20 2.74 -0.53; H -2.97 2.84 0.75; H -3.67 1.26 0.33"}]}], "rates": {"°C": [100, 200, 300, 400], "log10_rate_constant_cm3_per_molecule_and_s": {"ωB97M-V": [-27.2, -24.5, -22.8, -21.6], "PBE0-D3(BJ)": [-25.5, -23.2, -21.7, -20.6], "r²SCAN-D4": [-28.3, -25.4, -23.5, -22.2], "range": [2.8, 2.2, 1.8, 1.6]}, "ωB97M-V_log10_chance_per_collision": [-17.6, -15.0, -13.3, -12.1], "ωB97M-V_limited_at_300_°C_by": "a saddle", "ωB97M-V_tunnelling_factor_at_the_highest_saddle": [1.0, 1.0, 1.0, 1.0]}, "notes_on_the_results": {"doubts": ["TiI4 didn't converge in PW6B95-D3(BJ)."]}, "run_times": ["search over shapes, conformers and spins, with the learned potential OrbMol-v2, 4 runs (5 to 14 atoms): 16 to 27 s each on 4 vCPUs (AMD EPYC, Intel Xeon).", "ωB97X-D3(BJ) relaxations and vibrations, and single points in four functionals, in PySCF, 3 runs (5 to 14 atoms): 229 to 1,523 s each on 8 vCPUs (AMD EPYC, Intel Xeon).", "ωB97X-D3(BJ) relaxations and vibrations, and single points in four functionals, in PySCF (14 atoms): 213 s on 4 vCPUs (AMD EPYC).", "search for a reaction's path, with the learned potential OrbMol-v2, 2 runs (19 atoms): 403 to 426 s each on 16 vCPUs (AMD EPYC).", "ωB97X-D3(BJ) saddle search and vibrations, and single points in four functionals, in PySCF (19 atoms): 2,551 s on 16 vCPUs (AMD EPYC).", "CCSD(T) in a triple-zeta basis, and MP2 in that and a quadruple-zeta one, in PySCF, 3 runs (5 to 14 atoms): 568 to 2,501 s each on 16 vCPUs (AMD EPYC, Intel Xeon).", "CCSD(T) in a triple-zeta basis, and MP2 in that and a quadruple-zeta one, in PySCF (14 atoms): 525 s on 8 vCPUs (Intel Xeon)."]}